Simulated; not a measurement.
{"formula": "RbTcO2F4", "space_group": "P-42_1m", "property": "effective masses", "method": {"name": "r²SCAN+rVV10 without spin–orbit coupling or phonons, as the bare bands' conductivity masses, averaged over each edge's carriers at 300 K", "program": "The DFT code and BoltzTraP2 26.3.1"}, "notes": ["A carrier's mass is the harmonic mean over directions.", "The distance to the next band is the least at one k-point, among the states within 0.1 eV of the edge.", "A density-of-states mass gives the effective density of states at 300 K, and can lie under the conductivity mass where a band isn't parabolic.", "Values are capped at 50 mₑ. A heavier mass is only rough, and the interpolation's noise can make it far too light.", "The remaining notes are on the crystal's structure and ground state.", "The gap of a halide in r²SCAN+rVV10 is typically 25 to 35% too narrow, by our tests."], "caution": "Some of these results are doubtful; see the notes after them.", "values": {"electron_mass_mₑ": 40, "electron_masses_by_direction_mₑ": {"in the ab plane": 27, "along c": "over 50"}, "electron_density_of_states_mass_mₑ": 31, "effective_density_of_conduction_states_at_300_K_per_cm3": 4.4e+21, "conduction_bottom_at": "M", "distance_to_the_next_conduction_band_eV": 0.0, "hole_mass_mₑ": 35, "hole_masses_by_direction_mₑ": {"in the ab plane": 26, "along c": "over 50"}, "hole_density_of_states_mass_mₑ": 29, "effective_density_of_valence_states_at_300_K_per_cm3": 3.9e+21, "valence_top_at": "Z", "distance_to_the_next_valence_band_eV": 0.0}, "structure": {"cell": {"a": 5.602, "c": 9.57}, "sites": [["Rb", "2c", 0, 0.5, 0.109], ["Tc", "2c", 0, 0.5, 0.6843], ["O", "4e", 0.1657, 0.6657, 0.5772], ["F", "4e", 0.157, 0.657, 0.848], ["F", "4e", 0.2667, 0.7667, 0.2848]], "relaxed_in": "r²SCAN+rVV10", "starting_structure": "a guess, made by putting other elements into another crystal's structure, and relaxing or resizing it with learned potentials"}, "ground_state": {"method": "r²SCAN+rVV10", "program": "dft", "energy_above_hull_meV_per_atom": 12, "magnetic_order": "none"}, "notes_on_the_results": {"notes": ["Electrons, whose edge lies at M: 26.7 mₑ in the ab plane and over 13000 along c, with a harmonic mean of 40.1. Their density-of-states mass, with all bands and valleys, is 31.2 mₑ. Two bands meet at the edge, to within 5 meV.", "Holes, whose edge lies at Z: 26.0 mₑ in the ab plane and 120 along c, with a harmonic mean of 35.1. Their density-of-states mass, with all bands and valleys, is 29.1 mₑ. Two bands meet at the edge, to within 5 meV.", "A check of the slopes at some points suggests that the interpolation makes the holes about 8% too light."], "on_the_method": {"known_error": "We have no test on bands as narrow as its electrons' and holes', whose masses depend strongly on the functional, and whose real carriers often hop as small polarons."}}, "run_times": {"this_property": ["r²SCAN+rVV10 single point with band energies, 4 runs (16 atoms, 36 k-points): from 7 s (bands at 30 k-points) to 26 s (bands at 320 k-points) on 16 vCPUs (AMD EPYC), summing to 72 s.", "BoltzTraP2, band interpolation and Boltzmann transport (16 atoms, 6 bands, 95 irreducible k-points): 4 s on 4 vCPUs (AMD EPYC).", "Together these used 19 vCPU-minutes."]}}